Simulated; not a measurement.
{"title": "Diffusion of Na through ε-TaN, as an interstitial", "series": ["Guests in ε-TaN, between the sites", "Na in conducting nitrides, between the sites"], "method": "Plane-wave PAW DFT in our DFT code, in a neutral periodic cell of the ideal crystal, of fixed size, at 0 K, with no zero-point energy or spin–orbit coupling. The learned potential PET-OMat-S 1.0 proposed starting structures, and gives none of the values. r²SCAN relaxed them with quicker settings: a 2×2×2 k-mesh, a smearing of 0.2 eV, coarser grids, larger cores for a host's late metals, and plane waves that fade out around 390 eV. r²SCAN's energies are single points at those structures, on a 5×4×4 mesh (interpolated from a coarser one) with that cutoff at 510 eV and a search for lower electronic and magnetic states, and are extrapolated from a smearing of 0.1 eV to none. PBEsol, RPBE and optB86b-vdW gave single points on the coarse mesh, with spin only where r²SCAN has moments and with those structures stretched to each one's own lattice, and take r²SCAN's correction for the mesh. Tantalum has 13 valence electrons.", "search": "The potential found 10 forms and tried 63 paths between them. r²SCAN then made 20 relaxations, screened the saddles that could matter by single points, and made 11 climbing-image elastic bands, from bent starts. No saddle's vibrations were calculated. The search lets the guest push out a host atom that stays near, but adds no other defect to the ideal crystal. This is diffusion through the perfect lattice, while in a real film grain boundaries are often much faster.", "definitions": "The migration barrier is the highest saddle of the lowest path found on which the guest can travel without end, over the defect's lowest form. The highest saddle over the guest's own element is the solution energy plus the barrier. The guest comes from body-centred cubic Na. A relaxation volume is by how much the defect would swell the crystal at a fixed shape (which the bulk modulus also assumes), and directions are on the conventional cell's three axes.", "known_errors": "Interstitials' barriers in compounds haven't been checked against measurements. In tests, a final mesh 1.6 times as dense moved 9 barriers by 0.01 eV on average (0.4% of their size, and 0.03 eV at most), and 21 vacancies' formation energies by 0.03 eV on average (1.4% of their size, and 0.13 eV at most). Cells of twice the size moved 14 barriers by 0.09 eV on average (3.0% of their size, and 0.39 eV at most), and 12 vacancies' formation energies by 0.07 eV on average (2.3% of their size, and 0.29 eV at most). VASP in our DFT code's place moved 7 barriers by 0.01 eV on average (0.3% of their size, and 0.02 eV at most), and 4 vacancies' formation energies by 0.01 eV on average (0.3% of their size, and 0.02 eV at most). The search can miss a lower path or form. Of 53 routes that a test searched again, twice as hard and with other potentials, 4 ended with a saddle or a resting form over 0.1 eV lower, and 2 with one that much higher, by up to 23% of the barrier. ", "host": {"name": "ε-TaN", "structure": "the hexagonal ε phase", "space_group": "P-62m (189)", "r²SCAN lattice constants, Å": [5.201, 5.201, 2.909], "r²SCAN bulk modulus, GPa": 324, "supercell": "270 sites, at least 14.55 Å from their images", "formation energy, eV per atom": {"r²SCAN": -1.35, "PBEsol": -1.34, "RPBE": -0.98, "optB86b-vdW": -1.34}, "r²SCAN mean Bader charges, e": {"Ta": 1.72, "N": -1.72}, "r²SCAN chemical potentials, in eV from the pure elements'": {"Ta-rich": {"Ta": 0.0, "N": -2.7}, "N-rich": {"Ta": -2.7, "N": 0.0}}}, "values": {"migration barrier, eV": {"r²SCAN": 1.48, "PBEsol": 1.6, "RPBE": 1.3, "optB86b-vdW": 1.54}, "solution energy, eV": {"r²SCAN": 9.7, "PBEsol": 9.67, "RPBE": 9.69, "optB86b-vdW": 9.4}, "highest saddle over the guest's own element, eV": {"r²SCAN": 11.18, "PBEsol": 11.26, "RPBE": 10.99, "optB86b-vdW": 10.94}, "directions": "That barrier is for travel within the (0 0 1) plane or any equivalent.", "migration barrier in all three dimensions, eV": {"r²SCAN": 1.75, "PBEsol": 1.6, "RPBE": 1.52, "optB86b-vdW": 1.68}, "agreement": "r²SCAN, PBEsol, RPBE and optB86b-vdW put the migration barrier from 1.30 to 1.60 eV, a spread of 20% of r²SCAN's value."}, "rates": {"about": "Each is log₁₀ of a rate in s⁻¹, as ν exp(−E/kT) with that functional's energy. ν is 4.9 THz, the frequency in a sine-shaped well of the limiting hop's r²SCAN height, length and mass. That leaves out the entropy and the number of equivalent hops, which can add two or more decades, and an error of 0.1 eV is 0.75 decades at 400 °C.", "one interstitial's passages over the highest saddle": {"100 °C": {"r²SCAN": -7.3, "PBEsol": -8.9, "RPBE": -4.9, "optB86b-vdW": -8.1}, "400 °C": {"r²SCAN": 1.6, "PBEsol": 0.7, "RPBE": 2.9, "optB86b-vdW": 1.2}, "800 °C": {"r²SCAN": 5.7, "PBEsol": 5.2, "RPBE": 6.6, "optB86b-vdW": 5.5}}}, "the lowest form, in r²SCAN": {"form": "The guest lies off the sites, 1.9 Å from the nearest.", "guest's nearest atoms' distances, Å": {"N": [2.24, 2.24, 2.24, 2.24, 2.43, 2.43], "Ta": [2.27, 2.27, 2.32, 2.32]}, "guest's Bader charge, e": 0.72, "guest's Bader volume, Å³": 5.2, "guest's moment, μB": 0.0, "relaxation volume, Å³": 12.5, "atoms around the guest (x y z from it, Å)": "N 0.22 -1.69 -1.46; N 0.22 1.69 -1.46; N 0.22 -1.69 1.46; N 0.22 1.69 1.46; Ta 1.43 0.00 -1.76; Ta 1.43 0.00 1.76; Ta -1.62 -1.66 0.00; Ta -1.62 1.66 0.00; N -1.97 0.00 -1.42; N -1.97 0.00 1.42; Ta 1.22 -2.96 0.00; Ta 1.22 2.96 0.00"}, "the highest saddle, in r²SCAN": {"on a hop in which": "the guest moves 3.53 Å", "guest's nearest atoms' distances, Å": {"N": [1.96, 1.96, 2.54, 2.54], "Ta": [2.09, 2.49]}, "guest's Bader charge, e": 0.77, "guest's Bader volume, Å³": 5.4, "guest's moment, μB": 0.0, "relaxation volume, Å³": 18.2, "atoms around the guest (x y z from it, Å)": "N 1.05 -0.19 1.64; N 1.05 -0.19 -1.64; Ta -2.02 0.55 0.00; Ta 2.02 -1.45 0.00; N -1.76 -1.14 1.44; N -1.76 -1.14 -1.44; N -1.32 1.67 1.56; N -1.32 1.67 -1.56; Ta 1.94 1.61 1.48; Ta 1.94 1.61 -1.48; Ta -0.67 0.10 2.90; Ta -0.67 0.10 -2.90; Ta -0.68 3.13 0.00; Ta -0.69 -2.88 1.45; Ta -0.69 -2.88 -1.45"}, "path": {"about": "Energies here are r²SCAN's with the quicker settings, over form A, which is the lowest with the final ones. These hops can be repeated without end, and each round advances the guest by 2.6 Å along [1 1 0] on average.", "forms": {"A": {"energy, eV": 0.0, "form": "The guest lies off the sites, 1.9 Å from the nearest."}}, "hops": [{"from": "A", "to": "A", "in which": "the guest moves 3.53 Å", "top, eV": 1.37}]}, "run_times": ["r²SCAN relaxation of the perfect supercell, in our DFT code (270 atoms): 568 s on 16 vCPUs (AMD EPYC).", "r²SCAN single points at the full cutoff, on the fine mesh with a search for lower electronic states, and on the coarse mesh, in our DFT code (270 atoms): 63 s on one H200.", "single points in PBEsol, RPBE, optB86b-vdW, in our DFT code (270 atoms): 1,193 s on 8 vCPUs (AMD EPYC).", "relaxations of a reference crystal or molecule in each functional, in our DFT code, 8 runs (1 to 6 atoms): 5 to 84 s each on 8 vCPUs (AMD EPYC, Intel Xeon).", "a search for forms and paths with the learned potential PET-OMat-S 1.0, which only proposes structures (271 atoms): 2,012 s on 8 vCPUs (Intel Xeon).", "a stretch of the search for the lowest path, which is many r²SCAN relaxations and elastic bands, in our DFT code, 6 runs (271 atoms): 2,984 to 6,618 s each on 16 vCPUs (AMD EPYC, Intel Xeon).", "a stretch of the search for the lowest path, which is many r²SCAN relaxations and elastic bands, in our DFT code (271 atoms): 697 s on one H100.", "r²SCAN single points at the full cutoff, on the fine mesh with a search for lower electronic states, and on the coarse mesh, in our DFT code, 3 runs (271 atoms): 78 to 91 s each on one H100.", "single points in PBEsol, RPBE, optB86b-vdW, in our DFT code (271 atoms): 53 s on one H100."]}